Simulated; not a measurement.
{"formula": "Ba11P10", "space_group": "Immm", "property": "effective masses", "method": {"name": "r²SCAN+rVV10 without spin–orbit coupling or phonons, as the bare bands' conductivity masses, averaged over each edge's carriers at 300 K", "program": "The DFT code and BoltzTraP2 26.3.1", "known_error": "In our tests against HSE06 with spin–orbit coupling, r²SCAN's mean masses were 8% off for the electrons of 12 semiconductors and 13% off for the holes of nine, which were mostly too light."}, "notes": ["A carrier's mass is the harmonic mean over directions.", "The distance to the next band is the least at one k-point, among the states within 0.1 eV of the edge.", "Values are capped at 50 mₑ. A heavier mass is only rough, and the interpolation's noise can make it far too light.", "Coordinates of k are in the reciprocal axes of the conventional cell."], "caution": "Some of these results are doubtful; see the notes after them.", "structure": {"cell": {"a": 11.598, "b": 12.148, "c": 18.392}, "sites": [["Ba", "4i", 0, 0, 0.3532], ["Ba", "8l", 0, 0.2526, 0.1849], ["Ba", "8l", 0, 0.315, 0.3888], ["Ba", "8m", 0.2537, 0, 0.1959], ["Ba", "8m", 0.3214, 0, 0.4019], ["Ba", "8n", 0.1742, 0.16, 0], ["P", "4e", 0.4024, 0, 0], ["P", "4g", 0, 0.3465, 0], ["P", "4i", 0, 0, 0.1112], ["P", "4j", 0.5, 0, 0.26], ["P", "8n", 0.4074, 0.3765, 0], ["P", "16o", 0.2169, 0.2166, 0.3036]], "relaxed_in": "r²SCAN+rVV10", "starting_structure": "a guess, made by putting other elements into another crystal's structure, and relaxing or resizing it with learned potentials"}, "values": {"electron_mass_mₑ": 1.1, "electron_masses_by_direction_mₑ": {"along b": 0.55, "along a": 1.2, "along c": "over 50"}, "electron_density_of_states_mass_mₑ": 2.2, "effective_density_of_conduction_states_at_300_K_per_cm3": 8e+19, "conduction_bottom_at": "zone-boundary point k = (0.5, 0.5, 0.5)", "distance_to_the_next_conduction_band_eV": 0.41, "hole_mass_mₑ": 2.9, "hole_masses_by_direction_mₑ": {"along b": 2.4, "along c": 3.0, "along a": 3.6}, "hole_density_of_states_mass_mₑ": 4.8, "effective_density_of_valence_states_at_300_K_per_cm3": 2.6e+20, "valence_top_at": "near k = (0.4, 0, 0)", "distance_to_the_next_valence_band_eV": 0.0}, "ground_state": {"method": "r²SCAN+rVV10", "program": "dft", "energy_above_hull_meV_per_atom": 16, "magnetic_order": "none"}, "notes_on_the_results": {"notes": ["Electrons, whose edge lies at the zone-boundary point k = (0.5, 0.5, 0.5): 0.55 mₑ along b, 1.18 along a and 400 along c, with a harmonic mean of 1.13. Their density-of-states mass, with all bands and valleys, is 2.16 mₑ. At the edge's own wavevector, the next band lies 0.66 eV higher. Among the states within 0.1 eV of the edge, that vertical distance falls to about 0.41 eV.", "HSE06 puts the valence top at zone-boundary point k = (0, 0, 1), so the holes' masses may differ from these.", "The remaining notes are on the crystal's structure and ground state.", "Learned potentials relaxed some other structures of this formula and put them higher, and DFT didn't calculate them, so one may still be lower.", "At its size, the gap in r²SCAN+rVV10 is typically 20 to 40% too narrow, by our tests, and can be under half the real one."]}, "run_times": {"this_property": ["r²SCAN+rVV10 single point with band energies, 6 runs (42 atoms, 3×3×3 k-mesh): from 24 s (bands at 13 k-points) to 3.0 min (bands at 320 k-points) on 16 vCPUs (AMD EPYC), summing to 10 min.", "BoltzTraP2, band interpolation and Boltzmann transport (42 atoms, 14 bands, 425 irreducible k-points): 8 s on 4 vCPUs (AMD EPYC).", "Together these used 2.8 vCPU-hours."]}}